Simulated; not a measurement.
{"formula": "Sr3Mo2N6", "space_group": "Imm2", "property": "elastic stiffness", "method": {"name": "r²SCAN, from the stresses under strains of about 1% with the atoms relaxed, at 0 K", "program": "dft", "known_error": "In our tests of r²SCAN on semiconductors and insulators without moments, the bulk modulus was typically 6% from the measured one (167 crystals), and the shear modulus 4%, mostly too high (57)."}, "notes": ["The constants are the independent ones, in Voigt's notation, with x along a and y in the plane of a and b.", "The first three moduli are a polycrystal's, as Hill's means of Reuss's and Voigt's bounds, and they give the sound speeds and the Debye temperature. The hydrostatic bulk modulus is a single crystal's, in the limit of zero pressure. The minimum conductivity is Cahill's estimate of what vibrations alone would carry in the same solid fully disordered, at high temperature, and isn't the crystal's.", "An elastically stable crystal can still have unstable vibrations.", "The remaining notes are on the crystal's structure and ground state.", "The gap in r²SCAN is typically 20 to 30% too narrow, by our tests."], "caution": "Some of these results are doubtful; see the notes after them.", "structure": {"cell": {"a": 3.575, "b": 20.623, "c": 4.77}, "sites": [["Sr", "2a", 0, 0, 0], ["Sr", "4d", 0, 0.1836, 0.0738], ["Mo", "4d", 0, 0.3939, 0.0537], ["N", "4d", 0, 0.0765, 0.439], ["N", "4d", 0, 0.3074, 0.9941], ["N", "4d", 0, 0.4054, 0.4257]], "relaxed_in": "r²SCAN", "starting_structure": "a guess, made by putting other elements into another crystal's structure, and relaxing or resizing it with learned potentials"}, "values": {"bulk_modulus_GPa": 63.6, "shear_modulus_GPa": 29.7, "young_modulus_GPa": 77.1, "poisson_ratio": 0.3, "elastically_stable": true, "elastic_constants_GPa": {"C11": 193, "C12": 59.6, "C13": 75.7, "C22": 186, "C23": 68.4, "C33": 50.2, "C44": 57.4, "C55": 68.8, "C66": 25.1}, "density_g_per_cm3": 5.09, "hydrostatic_bulk_modulus_GPa": 34.2, "bulk_modulus_bounds_GPa": [34.2, 93.0], "shear_modulus_bounds_GPa": [14.1, 45.3], "universal_anisotropy_index": 13, "bulk_over_shear_modulus": 2.14, "young_moduli_along_x_y_z_GPa": [58.6, 68.9, 8.4], "linear_compressibilities_along_x_y_z_per_TPa": [-11.6, -9.32, 50.1], "longitudinal_sound_speed_km_per_s": 4.5, "transverse_sound_speed_km_per_s": 2.42, "mean_sound_speed_km_per_s": 2.7, "debye_temperature_K": 319, "minimum_lattice_thermal_conductivity_W_per_m_K": 0.82}, "ground_state": {"method": "r²SCAN", "program": "dft", "energy_above_hull_meV_per_atom": 0, "magnetic_order": "none"}, "notes_on_the_results": {"notes": ["The crystal is so anisotropic that its polycrystal's moduli are only a rough guide.", "The remaining notes are on the crystal's structure and ground state.", "The crystal's relaxation moved far from the starting structure.", "The crystal's relaxation began in space group C2 with 11 atoms in the primitive cell, and ended within 0.03 Å of the higher symmetry of space group Imm2."]}, "run_times": {"this_property": ["r²SCAN relaxation in a fixed cell for the elastic constants, 6 runs (11 atoms, 96 k-points): from 15 s to 22 s (both of those: 5 steps) on 16 vCPUs (AMD EPYC), summing to 1.8 min.", "r²SCAN relaxation in a fixed cell for the elastic constants (11 atoms, 96 k-points, 1 step): 14 s on 4 vCPUs (AMD EPYC).", "Together these used 29 vCPU-minutes."]}}